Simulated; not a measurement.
{"material": "I4₁md NbP(001) on P3₁21 Te(10-10)", "family": "metals on semiconductors and insulators", "design": {"substrate": "Te", "film": "NbP", "fit": 1}, "method": "One abrupt interface between two stoichiometric slabs in vacuum, at 0 K, with the film strained to the substrate. The bulk runs that line the slabs up are on that build too, but HSE06's edges are from an earlier one, and keep the places that they have there against the middle of r²SCAN+rVV10's gap. Indices are on the axes of each space group's standard setting. Each crystal was relaxed beforehand in r²SCAN+rVV10 in VASP. The learned potential PET-MAD ranked its faces and endings, and with D3 chose the arrangement, and but for magnetic metals and some other magnets set the film's thinning and inner displacements and each slab's far face, which DFT holds as they are. On earlier builds of our DFT code (PAW, 480 eV, dipole correction), r²SCAN+rVV10 first relaxed up to 6 Å on each side of the interface, and the same atoms of each slab alone, for up to three pairs of endings. The reported pair is the one that then had the highest work of separation less the cost of its two cuts, which is the potential's less what the bare slabs gain in DFT. The (001) of NbP is cut with its metal outermost. Wherever its bare slab's outer plane isn't yet wholly of P, the method starts that slab again with its outer bilayer slid and turned over, so that each Nb lies over an atom of P in the next bilayer, and each P over one of Nb. The film is then joined to the substrate again. PET-MAD, with D3, tries 48 placings of the two relaxed slabs as rigid bodies, and r²SCAN+rVV10 relaxes the best. That cell ends 1.21 J/m² above the first, so the first is reported. In the reported joined cell, NbP's outer plane is still wholly of Nb. The other bare slab is the search's own, and may not be its lowest. Band edges are those of the unstrained bulk crystals in HSE06, plus any spin–orbit shift, lined up by the atoms' potentials in each slab's middle, and followed to the interface along any field there. The spin–orbit shifts of Te are HSE06's own, on that build. They're how far the whole zone's edges move, against the mean potential, when the coupling is turned on.", "check_against_measurements": {"summary": "The barriers were compared with published measurements on 249 pairs, whatever face was measured and with a pair's two barriers related by its measured gap, and were 0.45 eV off for electrons and 0.53 for holes (root mean square), with the largest misses on wide gaps. Their differences between two substrates under one metal beat predicting none, though for electrons only narrowly without the gaps of over 5 eV, but those between two metals on one substrate didn't: they were 0.44 eV off against 0.38, though 70% of those measured at 0.2 eV or more had the right sign. The works were compared with those of 62 pairs, mostly from liquid drops on ceramics or glass and then raised by 28% (the median by which the solid metals' calculated surface energies exceed their liquids' measured surface tensions), and were 0.76 J/m² too high on average, most of all on nitrides, SiC and diamond, and their differences were worse than predicting none (1.04 against 0.54 J/m²). The dipole is unchecked. Where two metals' barriers were calculated to differ by 0.65 eV or more, the measured difference was typically a third of that, so a ranking of metals is the calculation's, and may not hold in real contacts. The 25 electron barriers that were calculated at 0.6 eV or less, with 1.5 eV or more for holes, were 0.5 eV too low on average. About a fifth of the library was added after this comparison: most of its magnets, ordered alloys and semimetals, every crystal of over 24 atoms, and those with Pr, Nd or a noble gas. Eleven electron barriers with those metals, seven of them Cr's, were then 0.77 eV off, or 0.43 without Cr on BN, which was 2.2 eV too low. Three more were stopped unfinished.", "properties": {"electron barrier": {"bar": "missed, with an error in a change of substrate of 0.63 eV, against a bar of 0.40 and 1.31 for predicting no change", "least_change_taken_as_resolved": "0.65 eV"}, "hole barrier": {"bar": "missed, with an error in a change of substrate of 0.80 eV, against a bar of 0.40 and 1.71 for predicting no change", "least_change_taken_as_resolved": "0.8 eV"}}, "failed": {"a barrier's change between two metals on one substrate": "an error of 0.44 eV, against a bar of 0.40 and 0.38 for predicting no change", "work of separation": "an error in a change of 1.04 J/m², against a bar of 0.45 and 0.54 for predicting no change"}}, "known_limit": "Against measurements of liquid metals on crystals with a gap, this method's works of separation did worse than predicting no change. They are those of ideal, clean faces, and can be many times the measured ones, above all on diamond, SiC and nitrides.", "warnings": ["Nothing tests how far the two crystals would react in time, or whether this interface could be grown. Other faces, endings or oxygen contents can give very different values."], "caution": "Some of these results are doubtful; see the notes after them.", "substrate": {"formula": "Te", "space_group": "P3_121", "lattice_lengths_A": [4.467, 4.467, 5.95], "face": "(10-10)", "cells_in_the_ending": 1, "outer_planes_before_relaxing": "Te, Te at 1.0 Å, Te at 2.1 Å", "hse06_gap_eV": 0.36, "r2scan_rvv10_gap_without_spin_orbit_coupling_eV": 0.35, "spin_orbit_coupling_included": true, "bare_ionisation_energy_eV": 4.67, "bare_electron_affinity_eV": 4.31}, "film": {"formula": "NbP", "space_group": "I4_1md", "lattice_lengths_A": [3.334, 3.334, 11.399], "face": "(001)", "cells_in_the_ending": 1, "outer_planes_before_relaxing": "Nb, P at 0.9 Å, Nb at 2.8 Å", "on_the_relaxed_bare_face": "each element's outermost atom lies at a depth of 0.0 Å for P and 0.9 Å for Nb", "note": "The lattice lengths are the unstrained crystal's, and the bare levels the strained film's.", "bare_work_function_eV": 4.58}, "fit": "12 cells of NbP(001) on 5 of Te(10-10), with [2-10] along [1-21-3], in 132.9 Å² and 210 atoms; the film is strained by −0.1% and −0.2% in the plane and +0.3% along its normal", "values": {"electron_barrier_eV": 0.25, "hole_barrier_eV": 0.11, "work_of_separation_J_per_m2": 1.6, "shortest_distance_across_A": 2.78, "interface_dipole_eV": 0.02}, "standard_errors": {}, "definitions": {"electron_barrier_eV": "The substrate's conduction edge less the Fermi level.", "hole_barrier_eV": "The Fermi level less the substrate's valence edge.", "work_of_separation_J_per_m2": "The energy to part the interface into two relaxed slabs, with the film still strained.", "shortest_distance_across_A": "The shortest distance between an atom of the substrate and one of the film.", "interface_dipole_eV": "How far joining raises the film's levels against the substrate's, from where a common vacuum level puts them."}, "search": ["the learned potential PET-MAD, with D3's dispersion, relaxed 32 placings, and has a work of separation of 3.03 J/m² for this one, against its own bare slabs", "Te ends, before relaxing and in one cell of its face, in Te, Te at 1.0 Å, Te at 2.1 Å", "NbP ends, before relaxing and in one cell of its face, in Nb, P at 0.9 Å, Nb at 2.8 Å"], "other_endings": [], "bonding": "shortest distance across 2.78 Å (Nb–Te, the film's atom first); contacts within 1.17 times their covalent radii and 0.7 Å of both atoms' shortest: Nb–Te 22.6 per nm² at 2.78–3.18 Å", "structure": {"cell_A": [[4.467, 5.95, 0.0], [-13.4, 11.901, 0.0], [0.0, 0.0, 50.4]], "symbols": "Te Te Te Te Te Te Te Te Te Te Te Te Te Te Te Te Te Te Te Te Te Te Te Te Te Te Te Te Te Te Te Te Te Te Te Te Te Te Te Te Te Te Te Te Te Te Te Te Te Te Te Te Te Te Te Te Te Te Te Te Te Te Te Te Te Te Te Te Te Te Te Te Te Te Te Te Te Te Te Te Te Te Te Te Te Te Te Te Te Te P Nb P Nb P Nb P Nb P Nb P Nb P Nb P Nb P Nb P Nb P Nb P Nb P Nb P Nb P Nb P Nb P Nb P Nb P Nb P Nb P Nb P Nb P Nb P Nb P Nb P Nb P Nb P Nb P Nb P Nb P Nb P Nb P Nb P Nb P Nb P Nb P Nb P Nb P Nb P Nb P Nb P Nb P Nb P Nb P Nb P Nb P Nb P Nb P Nb P Nb P Nb P Nb P Nb P Nb P Nb P Nb P Nb P Nb P Nb P Nb", "substrate_atoms": 90, "positions_from_the_learned_potential_A": [[-6.18, 11.79, 7.19], [-7.86, 13.8, 8.11], [-10.58, 9.83, 9.22], [-8.36, 11.89, 11.11], [-5.65, 13.88, 12.13], [-8.34, 15.87, 13.15], [-6.11, 11.9, 14.97], [-7.88, 13.88, 15.99], [-10.57, 9.92, 17.02], [-8.34, 11.9, 18.84], [-5.65, 13.88, 19.86], [-8.34, 15.87, 20.89], [-6.11, 11.9, 22.7], [-7.88, 13.88, 23.73], [-10.17, 10.46, 25.01], [-8.86, 12.81, 26.06], [-6.6, 11.96, 28.98], [-8.47, 15.11, 29.0], [-1.72, 5.84, 7.19], [-3.4, 7.85, 8.11], [-1.65, 9.83, 9.22], [-3.89, 5.94, 11.11], [-1.18, 7.93, 12.13], [-3.87, 9.92, 13.15], [-1.64, 5.95, 14.97], [-3.42, 7.93, 15.99], [-1.64, 9.92, 17.02], [-3.87, 5.95, 18.84], [-1.18, 7.93, 19.86], [-3.87, 9.92, 20.89], [-1.64, 5.95, 22.7], [-3.42, 7.93, 23.73], [-1.58, 9.9, 24.7], [-3.87, 6.23, 26.88], [-1.0, 7.47, 29.07], [-2.61, 10.82, 29.02], [-6.18, 5.84, 7.19], [-7.86, 7.85, 8.11], [-6.12, 9.83, 9.22], [-3.89, 11.89, 11.11], [-5.65, 7.93, 12.13], [-8.34, 9.92, 13.15], [-6.11, 5.95, 14.97], [-7.88, 7.93, 15.99], [-6.11, 9.92, 17.02], [-3.87, 11.9, 18.84], [-5.65, 7.93, 19.86], [-8.34, 9.92, 20.89], [-6.11, 5.95, 22.7], [-7.88, 7.93, 23.73], [-5.72, 10.47, 25.03], [-4.26, 12.71, 26.1], [-5.11, 8.07, 28.62], [-9.26, 9.41, 28.59], [-10.65, 11.79, 7.19], [1.07, 1.9, 8.11], [2.82, 3.88, 9.22], [-12.83, 11.89, 11.11], [-10.12, 13.88, 12.13], [0.59, 3.97, 13.15], [-10.57, 11.9, 14.97], [1.05, 1.98, 15.99], [2.83, 3.97, 17.02], [-12.81, 11.9, 18.84], [-10.12, 13.88, 19.86], [0.59, 3.97, 20.89], [-10.57, 11.9, 22.7], [1.05, 1.98, 23.73], [3.24, 4.45, 24.98], [0.06, 0.82, 26.06], [-10.69, 12.12, 28.63], [1.21, 3.09, 28.59], [2.75, 5.84, 7.19], [1.07, 7.85, 8.11], [-1.65, 3.88, 9.22], [0.57, 5.94, 11.11], [-1.18, 1.98, 12.13], [-3.87, 3.97, 13.15], [2.83, 5.95, 14.97], [1.05, 7.93, 15.99], [-1.64, 3.97, 17.02], [0.59, 5.95, 18.84], [-1.18, 1.98, 19.86], [-3.87, 3.97, 20.89], [2.83, 5.95, 22.7], [1.05, 7.93, 23.73], [-1.25, 4.53, 25.06], [0.29, 6.75, 26.09], [3.13, 6.34, 29.02], [-2.94, 4.25, 28.67], [-8.46, 7.67, 43.21], [-7.71, 9.9, 42.32], [-3.25, 12.13, 40.38], [-6.97, 8.42, 39.41], [-4.74, 11.39, 37.52], [-8.46, 7.67, 36.57], [-5.49, 12.9, 34.68], [-9.21, 9.17, 33.66], [-8.45, 7.69, 31.75], [-7.72, 9.97, 30.86], [-9.95, 10.65, 43.21], [-9.2, 12.88, 42.32], [-9.2, 9.16, 40.38], [-8.46, 11.39, 39.41], [-6.23, 14.37, 37.52], [-9.95, 10.65, 36.57], [-6.96, 15.87, 34.67], [-10.7, 12.14, 33.66], [-9.98, 10.65, 31.74], [-9.09, 12.92, 30.84], [-6.97, 12.13, 43.21], [-6.22, 14.37, 42.32], [-6.23, 10.65, 40.38], [-5.48, 12.88, 39.41], [-7.72, 9.9, 37.52], [-6.98, 12.13, 36.57], [-8.48, 11.38, 34.66], [-7.72, 13.63, 33.78], [-6.98, 12.15, 31.93], [-6.31, 14.32, 30.82], [-11.44, 13.62, 43.21], [2.71, 3.95, 42.32], [-10.69, 12.13, 40.38], [-9.95, 14.37, 39.41], [-12.19, 11.39, 37.52], [-11.44, 13.62, 36.57], [0.48, 0.99, 34.66], [1.22, 3.2, 33.67], [-11.42, 13.61, 31.73], [2.76, 4.0, 30.83], [-8.46, 15.11, 43.21], [-12.18, 11.39, 42.32], [-7.72, 13.62, 40.38], [-6.97, 15.85, 39.41], [-9.21, 12.88, 37.52], [-8.46, 15.11, 36.57], [-9.97, 14.35, 34.67], [-9.21, 16.59, 33.78], [-8.47, 15.11, 31.93], [-12.32, 11.34, 30.85], [-2.5, 3.21, 43.21], [-1.76, 5.44, 42.32], [-1.76, 1.72, 40.38], [-1.02, 3.95, 39.41], [1.21, 6.93, 37.52], [-2.51, 3.21, 36.57], [0.47, 8.42, 34.69], [-3.26, 4.7, 33.68], [-2.51, 3.19, 31.79], [-1.78, 5.47, 30.94], [0.47, 4.7, 43.21], [1.22, 6.93, 42.32], [1.22, 3.21, 40.38], [1.96, 5.44, 39.41], [-0.28, 2.47, 37.52], [0.47, 4.7, 36.57], [-1.02, 3.94, 34.66], [-0.26, 6.16, 33.74], [0.45, 4.69, 31.77], [1.17, 6.95, 31.02], [3.45, 6.18, 43.21], [-0.27, 2.47, 42.32], [-9.2, 16.6, 40.38], [0.47, 0.98, 39.41], [2.7, 3.95, 37.52], [3.45, 6.18, 36.57], [1.96, 5.42, 34.68], [-1.79, 1.73, 33.75], [3.43, 6.17, 31.94], [-0.28, 2.41, 30.86], [-3.99, 6.18, 43.21], [-3.24, 8.42, 42.32], [-3.25, 4.7, 40.38], [-2.5, 6.93, 39.41], [-0.28, 9.9, 37.52], [-4.0, 6.18, 36.57], [-5.48, 5.47, 34.67], [-4.74, 7.67, 33.67], [-4.01, 6.18, 31.75], [-3.2, 8.49, 30.84], [-1.01, 7.67, 43.21], [-0.27, 9.9, 42.32], [-0.27, 6.18, 40.38], [0.47, 8.42, 39.41], [-1.76, 5.44, 37.52], [-1.02, 7.67, 36.57], [-2.52, 6.91, 34.67], [-1.77, 9.16, 33.81], [-1.08, 7.69, 31.96], [-0.37, 9.82, 30.85], [-5.48, 9.16, 43.21], [-4.73, 11.39, 42.32], [-4.74, 7.67, 40.38], [-3.99, 9.9, 39.41], [-6.23, 6.93, 37.52], [-5.49, 9.16, 36.57], [-6.98, 8.42, 34.66], [-6.21, 10.64, 33.74], [-5.51, 9.16, 31.78], [-4.71, 11.38, 31.01], [-2.5, 10.65, 43.21], [-6.22, 6.93, 42.32], [-1.76, 9.16, 40.38], [-5.48, 5.44, 39.41], [-3.25, 8.42, 37.52], [-2.51, 10.65, 36.57], [-4.01, 9.9, 34.68], [-3.27, 12.17, 33.74], [-2.48, 10.62, 31.96], [-6.24, 6.87, 30.92]], "relaxed_positions_A": [[-6.18, 11.79, 7.19], [-7.86, 13.8, 8.11], [-10.58, 9.83, 9.22], [-8.36, 11.89, 11.11], [-5.65, 13.88, 12.13], [-8.34, 15.87, 13.15], [-6.11, 11.9, 14.97], [-7.88, 13.88, 15.99], [-10.57, 9.92, 17.02], [-8.34, 11.9, 18.84], [-5.65, 13.88, 19.86], [-8.34, 15.87, 20.89], [-6.11, 11.9, 22.7], [-7.88, 13.88, 23.73], [-10.29, 10.34, 24.9], [-8.71, 12.68, 26.0], [-6.66, 11.91, 29.02], [-8.44, 15.1, 29.0], [-1.72, 5.84, 7.19], [-3.4, 7.85, 8.11], [-1.65, 9.83, 9.22], [-3.89, 5.94, 11.11], [-1.18, 7.93, 12.13], [-3.87, 9.92, 13.15], [-1.64, 5.95, 14.97], [-3.42, 7.93, 15.99], [-1.64, 9.92, 17.02], [-3.87, 5.95, 18.84], [-1.18, 7.93, 19.86], [-3.87, 9.92, 20.89], [-1.64, 5.95, 22.7], [-3.42, 7.93, 23.73], [-1.6, 9.93, 24.67], [-3.79, 6.17, 26.86], [-0.99, 7.43, 29.08], [-2.57, 10.79, 29.03], [-6.18, 5.84, 7.19], [-7.86, 7.85, 8.11], [-6.12, 9.83, 9.22], [-3.89, 11.89, 11.11], [-5.65, 7.93, 12.13], [-8.34, 9.92, 13.15], [-6.11, 5.95, 14.97], [-7.88, 7.93, 15.99], [-6.11, 9.92, 17.02], [-3.87, 11.9, 18.84], [-5.65, 7.93, 19.86], [-8.34, 9.92, 20.89], [-6.11, 5.95, 22.7], [-7.88, 7.93, 23.73], [-5.81, 10.37, 24.93], [-4.07, 12.6, 26.02], [-5.07, 8.02, 28.61], [-9.19, 9.3, 28.63], [-10.65, 11.79, 7.19], [1.07, 1.9, 8.11], [2.82, 3.88, 9.22], [-12.83, 11.89, 11.11], [-10.12, 13.88, 12.13], [0.59, 3.97, 13.15], [-10.57, 11.9, 14.97], [1.05, 1.98, 15.99], [2.83, 3.97, 17.02], [-12.81, 11.9, 18.84], [-10.12, 13.88, 19.86], [0.59, 3.97, 20.89], [-10.57, 11.9, 22.7], [1.05, 1.98, 23.73], [3.11, 4.37, 24.89], [0.17, 0.75, 25.98], [-10.7, 12.16, 28.65], [1.21, 3.11, 28.63], [2.75, 5.84, 7.19], [1.07, 7.85, 8.11], [-1.65, 3.88, 9.22], [0.57, 5.94, 11.11], [-1.18, 1.98, 12.13], [-3.87, 3.97, 13.15], [2.83, 5.95, 14.97], [1.05, 7.93, 15.99], [-1.64, 3.97, 17.02], [0.59, 5.95, 18.84], [-1.18, 1.98, 19.86], [-3.87, 3.97, 20.89], [2.83, 5.95, 22.7], [1.05, 7.93, 23.73], [-1.38, 4.43, 24.97], [0.32, 6.75, 26.03], [3.23, 6.35, 29.05], [-2.89, 4.19, 28.67], [-8.45, 7.65, 43.27], [-7.71, 9.88, 42.38], [-3.24, 12.12, 40.45], [-6.97, 8.4, 39.48], [-4.74, 11.37, 37.59], [-8.46, 7.65, 36.64], [-5.47, 12.87, 34.74], [-9.2, 9.15, 33.72], [-8.42, 7.63, 31.82], [-7.71, 9.95, 30.89], [-9.94, 10.63, 43.27], [-9.2, 12.86, 42.38], [-9.2, 9.14, 40.45], [-8.46, 11.37, 39.48], [-6.23, 14.35, 37.59], [-9.95, 10.63, 36.64], [-6.95, 15.85, 34.73], [-10.69, 12.12, 33.71], [-9.95, 10.64, 31.78], [-9.06, 12.91, 30.83], [-6.96, 12.12, 43.27], [-6.22, 14.35, 42.38], [-6.22, 10.63, 40.45], [-5.48, 12.86, 39.48], [-7.71, 9.88, 37.59], [-6.97, 12.12, 36.64], [-8.47, 11.36, 34.73], [-7.71, 13.61, 33.83], [-6.95, 12.14, 31.96], [-6.27, 14.3, 30.84], [-11.43, 13.6, 43.27], [2.72, 3.93, 42.38], [-10.69, 12.12, 40.45], [-9.94, 14.35, 39.48], [-12.18, 11.37, 37.59], [-11.44, 13.6, 36.64], [0.48, 0.97, 34.73], [1.22, 3.18, 33.73], [-11.42, 13.6, 31.79], [2.77, 3.99, 30.86], [-8.45, 15.09, 43.27], [-12.17, 11.37, 42.38], [-7.71, 13.6, 40.45], [-6.97, 15.84, 39.48], [-9.2, 12.86, 37.59], [-8.46, 15.09, 36.64], [-9.96, 14.33, 34.73], [-9.2, 16.57, 33.83], [-8.45, 15.09, 31.95], [-12.3, 11.33, 30.85], [-2.5, 3.19, 43.27], [-1.75, 5.42, 42.38], [-1.75, 1.7, 40.45], [-1.01, 3.93, 39.48], [1.22, 6.91, 37.59], [-2.5, 3.19, 36.64], [0.48, 8.4, 34.74], [-3.25, 4.68, 33.74], [-2.51, 3.17, 31.85], [-1.77, 5.45, 30.95], [0.48, 4.68, 43.27], [1.23, 6.91, 42.38], [1.22, 3.19, 40.45], [1.97, 5.42, 39.48], [-0.27, 2.45, 37.59], [0.47, 4.68, 36.64], [-1.01, 3.93, 34.72], [-0.26, 6.15, 33.79], [0.45, 4.7, 31.84], [1.2, 6.92, 31.01], [3.46, 6.17, 43.27], [-0.26, 2.45, 42.38], [-9.2, 16.58, 40.45], [0.48, 0.96, 39.48], [2.71, 3.93, 37.59], [3.45, 6.17, 36.64], [1.96, 5.41, 34.74], [-1.77, 1.71, 33.8], [3.45, 6.16, 31.97], [-0.27, 2.41, 30.89], [-3.99, 6.17, 43.27], [-3.24, 8.4, 42.38], [-3.24, 4.68, 40.45], [-2.5, 6.91, 39.48], [-0.27, 9.88, 37.59], [-3.99, 6.17, 36.64], [-5.47, 5.44, 34.74], [-4.73, 7.65, 33.73], [-4.0, 6.16, 31.81], [-3.18, 8.47, 30.85], [-1.01, 7.65, 43.27], [-0.26, 9.88, 42.38], [-0.27, 6.16, 40.45], [0.48, 8.4, 39.48], [-1.76, 5.42, 37.59], [-1.02, 7.65, 36.64], [-2.51, 6.89, 34.74], [-1.76, 9.14, 33.85], [-1.05, 7.66, 31.98], [-0.35, 9.79, 30.85], [-5.48, 9.14, 43.27], [-4.73, 11.37, 42.38], [-4.73, 7.65, 40.45], [-3.99, 9.88, 39.48], [-6.23, 6.91, 37.59], [-5.48, 9.14, 36.64], [-6.97, 8.4, 34.72], [-6.21, 10.62, 33.79], [-5.48, 9.15, 31.83], [-4.71, 11.36, 31.0], [-2.5, 10.63, 43.27], [-6.22, 6.91, 42.38], [-1.75, 9.14, 40.45], [-5.48, 5.42, 39.48], [-3.25, 8.4, 37.59], [-2.5, 10.63, 36.64], [-4.0, 9.88, 34.74], [-3.26, 12.12, 33.79], [-2.47, 10.6, 31.97], [-6.22, 6.85, 30.91]], "largest_force_eV_per_A": 0.045}, "notes_on_the_results": {"warnings": ["The joined cell has rearranged, moving an atom of Te in Te by 2.6 Å, and another search could end elsewhere.", "The crystals have begun to react or mix, and the values include that. These atoms have lost at least half of their shortest bonds to their own crystal, and are bonded to the other: 3 Te of Te (from Te to Nb).", "Alone, the slab of NbP has rearranged, moving an atom of Nb by 2.0 Å. Its bare levels are that slab's, and the work is measured against it.", "The new slab is one more start, and not a search of the face's reconstructions, and the second joined cell is one more placing. A lower joined cell would have a higher work, and could have another line-up and dipole. The comparison with measurements had each search's own bare slabs and joined cell, so it doesn't test a work that is found this way.", "The comparison with measurements had no search of the whole zone, and took every spin–orbit shift from r²SCAN, so it doesn't test how the edges of Te are found here."]}, "run_times": ["structure search with the learned potential PET-MAD and D3 (210 atoms): 424 s on 16 vCPUs (AMD EPYC).", "r²SCAN+rVV10 potentials and edges of a bulk crystal in our DFT code (3 atoms): 4 s on 16 vCPUs (AMD EPYC).", "HSE06 band edges of a bulk crystal in our DFT code (3 atoms): 7 s on 16 vCPUs (AMD EPYC).", "r²SCAN+rVV10 relaxation of a slab in our DFT code, 3 runs (90 to 210 atoms): 127 to 1,740 s each on 16 vCPUs (AMD EPYC, Intel Xeon).", "r²SCAN+rVV10 single point of a slab in our DFT code, 3 runs (90 to 210 atoms): 126 to 858 s each on 16 vCPUs (AMD EPYC, Intel Xeon).", "r²SCAN+rVV10 single point of a slab in our DFT code, 2 runs (210 atoms): 222 to 428 s each on 16 vCPUs (AMD EPYC, Intel Xeon).", "r²SCAN+rVV10 single point of a slab in our DFT code, 3 runs (90 to 120 atoms): 25 to 104 s each on 8 vCPUs (AMD EPYC).", "potentials and band edges of a bulk crystal in our DFT code, in r²SCAN+rVV10 (3 atoms): 5 s on 16 vCPUs (Intel Xeon).", "r²SCAN+rVV10 relaxation of a slab in our DFT code, 2 runs (120 to 210 atoms): 429 to 1,704 s each on 16 vCPUs (Intel Xeon).", "search of a film's placings with the learned potential PET-MAD and D3 (210 atoms): 101 s on 16 vCPUs (AMD EPYC).", "HSE06 band edges of Te, at listed points and over the zone, in our DFT code (3 atoms): 18 s on 16 vCPUs (AMD EPYC).", "HSE06 band edges of Te over the zone, without and with spin–orbit coupling, each started from r²SCAN, in our DFT code (3 atoms): 130 s on 16 vCPUs (Intel Xeon)."]}